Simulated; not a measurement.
{"series": "Wet etching by OH⁻, with 3 further water molecules: Si–H, with OH or F on the centre", "what_changes": "the number of F groups on the centre", "about": "These values are gathered from the members' own records, and the series may have further members that aren't given here. A pair of members is compared in the methods that have both. The methods disagree on it if two put it in opposite orders, each by more than any stated margin, and it's otherwise too close to tell if one is within that margin. Signs are counted likewise. A percentage is null where the mean size is within the margin. Agreement between methods doesn't show that they're right.", "quantities": [{"quantity": "the free-energy barrier at 25 °C, in kJ/mol, as the largest rise from the separate reactants, their complex or an intermediate", "methods_and_checks": ["Each cluster is a free molecule, whose name gives the bond that breaks after a dash, or as atoms 1 and 2 of its SMILES, and one step's rate isn't a film's etch rate. The functionals' values are def2-TZVPD single points by PySCF 2.15.1, in SMD water unless another continuum is named, on B3LYP-D4's structures, which a learned potential proposed, and with B3LYP-D4's vibrations. Any CCSD(T) is Psi4 1.11's DLPNO, with MP2's correction to the basis limit and ωB97M-V's solvation. The separate reactants are the cluster alone, and the etchant with its waters, each at 1 mol/L but for water, which is pure. Every method's barrier is along the path whose top is the lowest found by ωB97M-V, though it may start from a minimum beside that path, and every method's highest free energy is on that same path, which needn't be the lowest by the other methods. These calculations missed their check against measurements. ωB97M-V's barriers are 13 kJ/mol (17%) off on average for molecules in water, and order 49 of 53 clearly different pairs rightly, but its differences are about as far off as the measured ones are large. Against films' etch rates it's 27 kJ/mol (30%) off for Si, Ge and their compounds, and 44 (54%) too low for metals' oxides. It orders only 24 of 35 clear pairs of films rightly, and wrongly makes nitride faster than silica in dilute HF, and Ge slower than Si in H₂O₂.", "Water's own path also runs in such a bath, so a barrier above water's doesn't mean that this etchant slows the step."], "members": [{"member": "Si(OH)₃–H", "note": "Associative.", "ωB97M-V": 49.8, "PBE0-D3(BJ)": 51.2, "r²SCAN-D4": 51.0, "LC-ωPBE-D3(BJ)": 52.0, "CCSD(T)": 56.6, "ωB97M-V in C-PCM": 46.4}, {"member": "Si(OH)₂F–H", "note": "Associative.", "ωB97M-V": 46.6, "PBE0-D3(BJ)": 46.7, "r²SCAN-D4": 42.6, "LC-ωPBE-D3(BJ)": 47.1, "CCSD(T)": 52.6, "ωB97M-V in C-PCM": 46.4}, {"member": "Si(OH)F₂–H", "note": "Associative.", "ωB97M-V": 74.1, "PBE0-D3(BJ)": 63.2, "r²SCAN-D4": 58.5, "LC-ωPBE-D3(BJ)": 75.2, "CCSD(T)": 80.7, "ωB97M-V in C-PCM": 74.6}, {"member": "SiF₃–H", "note": "Associative.", "ωB97M-V": 97.7, "PBE0-D3(BJ)": 92.4, "r²SCAN-D4": 78.0, "LC-ωPBE-D3(BJ)": 94.8, "CCSD(T)": 110.1, "ωB97M-V in C-PCM": 109.4}], "agreement": {"margin": 4.0, "all methods": {"on_each_member's_sign": {"agree": 4, "disagree": 0}, "on_each_pair's_order": {"agree": 5, "disagree": 0, "too_close_to_tell": 1}}, "PBE0-D3(BJ) against ωB97M-V": {"on_each_member's_sign": {"agree": 4, "disagree": 0}, "on_each_pair's_order": {"agree": 5, "disagree": 0, "too_close_to_tell": 1}, "mean_difference": -3.67, "mean_absolute_difference_as_percent_of_the_mean_size": 6.6, "mean_absolute_difference_in_changes_between_members_as_percent_of_their_mean_size": 23.8}, "r²SCAN-D4 against ωB97M-V": {"on_each_member's_sign": {"agree": 4, "disagree": 0}, "on_each_pair's_order": {"agree": 5, "disagree": 0, "too_close_to_tell": 1}, "mean_difference": -9.52, "mean_absolute_difference_as_percent_of_the_mean_size": 15.1, "mean_absolute_difference_in_changes_between_members_as_percent_of_their_mean_size": 41.8}, "LC-ωPBE-D3(BJ) against ωB97M-V": {"on_each_member's_sign": {"agree": 4, "disagree": 0}, "on_each_pair's_order": {"agree": 5, "disagree": 0, "too_close_to_tell": 1}, "mean_difference": 0.225, "mean_absolute_difference_as_percent_of_the_mean_size": 2.5, "mean_absolute_difference_in_changes_between_members_as_percent_of_their_mean_size": 9.0}, "CCSD(T) against ωB97M-V": {"on_each_member's_sign": {"agree": 4, "disagree": 0}, "on_each_pair's_order": {"agree": 5, "disagree": 0, "too_close_to_tell": 1}, "mean_difference": 7.95, "mean_absolute_difference_as_percent_of_the_mean_size": 11.9, "mean_absolute_difference_in_changes_between_members_as_percent_of_their_mean_size": 10.9}, "ωB97M-V in C-PCM against ωB97M-V": {"on_each_member's_sign": {"agree": 4, "disagree": 0}, "on_each_pair's_order": {"agree": 5, "disagree": 0, "too_close_to_tell": 1}, "mean_difference": 2.15, "mean_absolute_difference_as_percent_of_the_mean_size": 5.9, "mean_absolute_difference_in_changes_between_members_as_percent_of_their_mean_size": 25.9}}}, {"quantity": "the path's highest free energy above the separate reactants at 25 °C, in kJ/mol", "methods_and_checks": ["Each cluster is a free molecule, whose name gives the bond that breaks after a dash, or as atoms 1 and 2 of its SMILES, and one step's rate isn't a film's etch rate. The functionals' values are def2-TZVPD single points by PySCF 2.15.1, in SMD water unless another continuum is named, on B3LYP-D4's structures, which a learned potential proposed, and with B3LYP-D4's vibrations. Any CCSD(T) is Psi4 1.11's DLPNO, with MP2's correction to the basis limit and ωB97M-V's solvation. The separate reactants are the cluster alone, and the etchant with its waters, each at 1 mol/L but for water, which is pure. Every method's barrier is along the path whose top is the lowest found by ωB97M-V, though it may start from a minimum beside that path, and every method's highest free energy is on that same path, which needn't be the lowest by the other methods. These calculations missed their check against measurements. ωB97M-V's barriers are 13 kJ/mol (17%) off on average for molecules in water, and order 49 of 53 clearly different pairs rightly, but its differences are about as far off as the measured ones are large. Against films' etch rates it's 27 kJ/mol (30%) off for Si, Ge and their compounds, and 44 (54%) too low for metals' oxides. It orders only 24 of 35 clear pairs of films rightly, and wrongly makes nitride faster than silica in dilute HF, and Ge slower than Si in H₂O₂.", "Water's own path also runs in such a bath, so a barrier above water's doesn't mean that this etchant slows the step."], "members": [{"member": "Si(OH)₃–H", "ωB97M-V": 41.3, "PBE0-D3(BJ)": 42.2, "r²SCAN-D4": 36.3, "LC-ωPBE-D3(BJ)": 50.9, "CCSD(T)": 49.2, "ωB97M-V in C-PCM": 34.4}, {"member": "Si(OH)₂F–H", "ωB97M-V": 25.4, "PBE0-D3(BJ)": 23.4, "r²SCAN-D4": 15.3, "LC-ωPBE-D3(BJ)": 31.5, "CCSD(T)": 32.3, "ωB97M-V in C-PCM": 20.1}, {"member": "Si(OH)F₂–H", "ωB97M-V": 18.6, "PBE0-D3(BJ)": 17.1, "r²SCAN-D4": 10.3, "LC-ωPBE-D3(BJ)": 25.2, "CCSD(T)": 27.8, "ωB97M-V in C-PCM": 14.8}, {"member": "SiF₃–H", "ωB97M-V": 32.2, "PBE0-D3(BJ)": 34.3, "r²SCAN-D4": 29.7, "LC-ωPBE-D3(BJ)": 35.1, "CCSD(T)": 40.9, "ωB97M-V in C-PCM": 36.7}], "agreement": {"margin": 4.0, "all methods": {"on_each_member's_sign": {"agree": 4, "disagree": 0}, "on_each_pair's_order": {"agree": 4, "disagree": 0, "too_close_to_tell": 2}}, "PBE0-D3(BJ) against ωB97M-V": {"on_each_member's_sign": {"agree": 4, "disagree": 0}, "on_each_pair's_order": {"agree": 6, "disagree": 0}, "mean_difference": -0.125, "mean_absolute_difference_as_percent_of_the_mean_size": 5.5, "mean_absolute_difference_in_changes_between_members_as_percent_of_their_mean_size": 19.6}, "r²SCAN-D4 against ωB97M-V": {"on_each_member's_sign": {"agree": 4, "disagree": 0}, "on_each_pair's_order": {"agree": 6, "disagree": 0}, "mean_difference": -6.48, "mean_absolute_difference_as_percent_of_the_mean_size": 22.0, "mean_absolute_difference_in_changes_between_members_as_percent_of_their_mean_size": 34.8}, "LC-ωPBE-D3(BJ) against ωB97M-V": {"on_each_member's_sign": {"agree": 4, "disagree": 0}, "on_each_pair's_order": {"agree": 5, "disagree": 0, "too_close_to_tell": 1}, "mean_difference": 6.3, "mean_absolute_difference_as_percent_of_the_mean_size": 21.4, "mean_absolute_difference_in_changes_between_members_as_percent_of_their_mean_size": 27.5}, "CCSD(T) against ωB97M-V": {"on_each_member's_sign": {"agree": 4, "disagree": 0}, "on_each_pair's_order": {"agree": 6, "disagree": 0}, "mean_difference": 8.18, "mean_absolute_difference_as_percent_of_the_mean_size": 27.8, "mean_absolute_difference_in_changes_between_members_as_percent_of_their_mean_size": 10.3}, "ωB97M-V in C-PCM against ωB97M-V": {"on_each_member's_sign": {"agree": 4, "disagree": 0}, "on_each_pair's_order": {"agree": 5, "disagree": 0, "too_close_to_tell": 1}, "mean_difference": -2.87, "mean_absolute_difference_as_percent_of_the_mean_size": 17.4, "mean_absolute_difference_in_changes_between_members_as_percent_of_their_mean_size": 47.7}}}]}